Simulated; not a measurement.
{"material": "Pnma GdScO₃(100) on Pnma Bi₂S₃(100)", "family": "junctions of semiconductors and insulators", "design": {"substrate": "Bi2S3", "film": "GdScO3", "fit": 1}, "method": "One abrupt interface between two stoichiometric slabs in vacuum, at 0 K, with the film strained to the substrate. Indices are on the axes of each space group's standard setting. Each crystal was relaxed beforehand in r²SCAN+rVV10 in VASP. The learned potential PET-MAD ranked its faces and endings, and with D3 chose the arrangement, and but for magnetic metals and some other magnets set the film's thinning and inner displacements and each slab's far face, which DFT holds as they are. r²SCAN+rVV10 in our DFT code (PAW, 480 eV, dipole correction) relaxed up to 6 Å on each side of the interface, and the same atoms of each slab alone, for up to three pairs of endings. The values are those of the pair with the highest work of separation less the cost of its two cuts, which is the potential's less what the bare slabs gain in DFT. Band edges are those of the unstrained bulk crystals in HSE06, plus any spin–orbit shift, lined up by the atoms' potentials in each slab's middle, and followed to the interface along any field there. The spin–orbit shifts of Bi₂S₃ are HSE06's own, on that build. They're how far the whole zone's edges move, against the mean potential, when the coupling is turned on. The spin–orbit shifts of GdScO₃ are from r²SCAN in VASP.", "check_against_measurements": {"summary": "The valence offsets were compared with published measurements on 103 pairs, whatever face was measured, and the conduction offsets on 40, many of them derived from measured gaps. They were 0.91 and 0.93 eV off (root mean square). Half of the valence offsets were within 0.38 eV, but 19 missed by over 1 eV, and the worst by 3.9 eV. Sorted afterwards, those with a face that is said to be made neutral by a partly filled plane, or with a warning of a field, did no better than predicting no change, and those with a gap of over 6 eV were about 1.2 eV off. The work and the dipole are unchecked. About a fifth of the library was added after this comparison: most of its magnets, ordered alloys and semimetals, every crystal of over 24 atoms, and those with Pr, Nd or a noble gas.", "properties": {"valence offset": {"bar": "missed, with a mean error in a change of 0.92 eV, against a bar of 0.35 and 1.76 for predicting no change", "least_change_taken_as_resolved": "0.95 eV"}, "conduction offset": {"bar": "missed, with a mean error in a change of 0.70 eV, against a bar of 0.35 and 1.42 for predicting no change", "least_change_taken_as_resolved": "0.95 eV"}}}, "known_limit": "Where our DFT code holds a lanthanide's 4f shell in the core, it uses pslibrary's PAW files with an added f projector. That projector was set by agreement with VASP, so a repeat in VASP isn't wholly independent.", "warnings": ["The 4f electrons of Gd are held in the core, as for a trivalent atom, by pslibrary's PAW files with an added f projector that was set by agreement with VASP.", "Nothing tests how far the two crystals would react in time, or whether this interface could be grown. Other faces, endings or oxygen contents can give very different values."], "caution": "Some of these results are doubtful; see the notes after them.", "substrate": {"formula": "Bi2S3", "space_group": "Pnma", "lattice_lengths_A": [11.379, 3.986, 11.102], "face": "(100)", "cells_in_the_ending": 1, "outer_planes_before_relaxing": "S, Bi at 0.6 Å, S at 1.0 Å, S at 1.9 Å", "on_the_relaxed_bare_face": "each element's outermost atom lies at a depth of 0.0 Å for S and 0.8 Å for Bi", "hse06_gap_eV": 1.47, "r2scan_rvv10_gap_without_spin_orbit_coupling_eV": 1.64, "spin_orbit_coupling_included": true, "bare_ionisation_energy_eV": 6.13, "bare_electron_affinity_eV": 4.66}, "film": {"formula": "GdScO3", "space_group": "Pnma", "lattice_lengths_A": [5.74, 7.91, 5.451], "face": "(100)", "cells_in_the_ending": 1, "outer_planes_before_relaxing": "O₂, GdO at 0.8 Å, Sc₂O at 1.2 Å, Gd at 1.5 Å", "on_the_relaxed_bare_face": "each element's outermost atom lies at a depth of 0.0 Å for O, 0.7 Å for Gd and 0.8 Å for Sc", "note": "The lattice lengths are the unstrained crystal's, and the bare levels the strained film's.", "hse06_gap_eV": 6.28, "r2scan_rvv10_gap_without_spin_orbit_coupling_eV": 5.03, "spin_orbit_coupling_included": true, "bare_ionisation_energy_eV": 7.08, "bare_electron_affinity_eV": 0.8}, "fit": "2 cells of GdScO₃(100) on 2 of Bi₂S₃(100), with [010] along [010], in 88.5 Å² and 220 atoms; the film is strained by +1.8% and +0.8% in the plane and −0.8% along its normal", "values": {"valence_offset_eV": -1.45, "conduction_offset_eV": 3.36, "work_of_separation_J_per_m2": 0.68, "shortest_distance_across_A": 2.38, "interface_dipole_eV": -0.5, "alignment": "straddling (type I), with the lower conduction edge in Bi₂S₃ and the higher valence edge in Bi₂S₃"}, "standard_errors": {}, "definitions": {"valence_offset_eV": "The film's valence edge less the substrate's.", "conduction_offset_eV": "The film's conduction edge less the substrate's.", "work_of_separation_J_per_m2": "The energy to part the interface into two relaxed slabs, with the film still strained.", "shortest_distance_across_A": "The shortest distance between an atom of the substrate and one of the film.", "interface_dipole_eV": "How far joining raises the film's levels against the substrate's, from where a common vacuum level puts them."}, "search": ["the learned potential PET-MAD, with D3's dispersion, relaxed 32 placings, and has a work of separation of 0.73 J/m² for this one", "Bi₂S₃ ends, before relaxing and in one cell of its face, in S, Bi at 0.6 Å, S at 1.0 Å, S at 1.9 Å", "GdScO₃ ends, before relaxing and in one cell of its face, in O₂, GdO at 0.8 Å, Sc₂O at 1.2 Å, Gd at 1.5 Å", "the potential has no spin, and was given Y in place of Gd"], "other_endings": [], "bonding": "shortest distance across 2.38 Å (O–Bi, the film's atom first); contacts within 1.17 times their covalent radii and 0.7 Å of both atoms' shortest: O–Bi 2.3 per nm² at 2.38–2.48 Å, Sc–S 2.3 per nm² at 2.69–2.70 Å, Gd–S 4.5 per nm² at 3.00–3.38 Å, Gd–Bi 1.1 per nm² at 3.59 Å", "structure": {"cell_A": [[7.972, 0.0, 0.0], [0.0, 11.102, 0.0], [0.0, 0.0, 56.0]], "symbols": "S Bi S S Bi Bi S S Bi S S Bi S S Bi Bi S S Bi S S Bi S S Bi Bi S S Bi S S Bi S S Bi Bi S S Bi S S Bi S S Bi Bi S S Bi S S Bi S S Bi Bi S S Bi S S Bi S S Bi Bi S S Bi S S Bi S S Bi Bi S S Bi S O O Gd O Sc Sc O Gd O O O O Gd O Sc Sc O Gd O O O O Gd O Sc Sc O Gd O O O O Gd O Sc Sc O Gd O O O O Gd O Sc Sc O Gd O O O O Gd O Sc Sc O Gd O O O O Gd O Sc Sc O Gd O O O O Gd O Sc Sc O Gd O O O O Gd O Sc Sc O Gd O O O O Gd O Sc Sc O Gd O O O O Gd O Sc Sc O Gd O O O O Gd O Sc Sc O Gd O O O O Gd O Sc Sc O Gd O O O O Gd O Sc Sc O Gd O O", "substrate_atoms": 80, "positions_from_the_learned_potential_A": [[0.99, 2.11, 6.94], [2.98, 0.49, 7.7], [2.98, 5.05, 7.9], [0.99, 9.66, 8.92], [0.99, 3.84, 9.11], [2.98, 7.55, 9.68], [2.98, 1.47, 10.04], [0.99, 6.19, 10.87], [0.99, 10.81, 11.27], [2.98, 9.01, 11.92], [1.0, 3.41, 12.73], [2.99, 5.19, 13.34], [2.99, 0.63, 13.78], [1.0, 6.98, 14.61], [1.0, 1.94, 15.0], [2.99, 9.17, 15.33], [2.99, 4.12, 15.72], [1.0, 10.47, 16.56], [1.0, 5.91, 16.99], [2.99, 7.69, 17.61], [1.0, 2.14, 18.42], [2.99, 0.36, 19.03], [2.99, 4.92, 19.47], [1.0, 9.67, 20.3], [1.0, 3.62, 20.69], [2.99, 7.49, 21.02], [2.99, 1.43, 21.41], [1.0, 6.18, 22.25], [1.0, 10.74, 22.68], [2.99, 8.96, 23.3], [1.06, 3.46, 24.12], [3.03, 5.35, 24.74], [3.06, 0.68, 25.18], [1.06, 7.03, 26.06], [1.05, 2.1, 26.34], [3.05, 9.45, 26.75], [3.01, 4.14, 27.1], [1.07, 10.47, 28.09], [0.97, 5.85, 28.69], [3.25, 7.71, 28.95], [4.98, 2.11, 6.94], [6.97, 0.49, 7.7], [6.97, 5.05, 7.9], [4.98, 9.66, 8.92], [4.97, 3.84, 9.11], [6.97, 7.55, 9.68], [6.97, 1.47, 10.04], [4.98, 6.19, 10.87], [4.98, 10.81, 11.27], [6.97, 9.01, 11.92], [4.98, 3.41, 12.73], [6.98, 5.19, 13.34], [6.98, 0.63, 13.78], [4.98, 6.98, 14.61], [4.98, 1.94, 15.0], [6.98, 9.17, 15.33], [6.98, 4.12, 15.72], [4.98, 10.47, 16.56], [4.98, 5.91, 16.99], [6.98, 7.69, 17.61], [4.98, 2.14, 18.42], [6.98, 0.36, 19.03], [6.98, 4.92, 19.47], [4.98, 9.67, 20.3], [4.98, 3.62, 20.69], [6.98, 7.49, 21.02], [6.98, 1.43, 21.41], [4.98, 6.18, 22.25], [4.98, 10.74, 22.68], [6.98, 8.96, 23.3], [5.06, 3.54, 24.13], [7.17, 5.42, 24.78], [7.04, 0.68, 25.18], [5.05, 7.01, 25.9], [5.03, 2.13, 26.29], [7.07, 9.45, 26.73], [7.13, 4.16, 27.13], [5.05, 10.6, 28.08], [5.0, 5.95, 28.2], [6.87, 7.68, 28.92], [6.9, 8.82, 49.06], [3.19, 8.83, 49.06], [1.06, 9.47, 48.36], [5.05, 0.67, 48.63], [3.17, 1.44, 48.23], [6.92, 1.44, 48.23], [1.06, 7.34, 48.05], [5.05, 9.67, 48.12], [7.59, 10.76, 47.15], [2.5, 10.76, 47.15], [6.53, 7.83, 46.49], [3.56, 7.84, 46.49], [1.06, 1.09, 45.82], [5.05, 10.3, 45.85], [3.08, 9.61, 45.49], [7.02, 9.6, 45.48], [1.06, 8.88, 45.26], [5.05, 6.9, 45.12], [7.59, 0.13, 44.32], [2.5, 0.14, 44.33], [6.49, 8.47, 43.78], [3.6, 8.5, 43.77], [1.06, 9.68, 42.99], [5.03, 0.53, 42.95], [3.05, 1.24, 42.65], [7.04, 1.24, 42.65], [1.07, 7.52, 42.35], [5.04, 9.46, 42.31], [7.59, 10.67, 41.52], [2.5, 10.64, 41.53], [6.49, 7.87, 40.92], [3.61, 7.9, 40.93], [1.06, 1.13, 40.14], [5.06, 10.29, 40.1], [3.06, 9.57, 39.8], [7.04, 9.57, 39.8], [1.05, 8.85, 39.5], [5.05, 6.91, 39.47], [7.59, 0.18, 38.68], [2.5, 0.14, 38.68], [6.49, 8.47, 38.08], [3.6, 8.5, 38.07], [1.06, 9.68, 37.29], [5.03, 0.53, 37.26], [3.05, 1.24, 36.95], [7.04, 1.24, 36.95], [1.07, 7.52, 36.65], [5.04, 9.46, 36.62], [7.59, 10.67, 35.83], [2.5, 10.64, 35.83], [6.53, 7.91, 35.24], [3.58, 7.9, 35.24], [1.06, 1.13, 34.52], [5.06, 10.23, 34.4], [3.05, 9.56, 34.04], [7.05, 9.57, 34.05], [1.07, 8.9, 33.62], [5.06, 6.96, 33.8], [7.42, 0.34, 33.21], [2.72, 0.37, 33.27], [6.49, 8.39, 32.37], [3.7, 8.34, 32.42], [0.97, 9.35, 31.24], [5.02, 0.74, 31.5], [2.9, 1.05, 31.43], [7.15, 1.1, 31.41], [1.07, 7.19, 31.01], [5.04, 9.66, 30.91], [7.19, 10.43, 30.59], [2.81, 10.35, 30.69], [6.9, 3.27, 49.06], [3.19, 3.27, 49.06], [1.06, 3.92, 48.36], [5.05, 6.22, 48.63], [3.17, 7.0, 48.23], [6.92, 7.0, 48.23], [1.06, 1.79, 48.05], [5.05, 4.12, 48.12], [7.59, 5.21, 47.15], [2.5, 5.21, 47.15], [6.53, 2.28, 46.49], [3.56, 2.29, 46.49], [1.06, 6.64, 45.82], [5.05, 4.75, 45.85], [3.08, 4.06, 45.49], [7.02, 4.05, 45.48], [1.06, 3.33, 45.26], [5.05, 1.35, 45.12], [7.59, 5.68, 44.32], [2.5, 5.69, 44.33], [6.49, 2.92, 43.78], [3.6, 2.95, 43.77], [1.06, 4.13, 42.99], [5.03, 6.08, 42.95], [3.05, 6.8, 42.65], [7.04, 6.79, 42.65], [1.07, 1.97, 42.35], [5.04, 3.91, 42.31], [7.59, 5.12, 41.52], [2.5, 5.09, 41.53], [6.49, 2.32, 40.92], [3.61, 2.35, 40.93], [1.06, 6.69, 40.14], [5.06, 4.74, 40.1], [3.06, 4.02, 39.8], [7.04, 4.02, 39.8], [1.05, 3.3, 39.5], [5.05, 1.36, 39.47], [7.59, 5.73, 38.68], [2.5, 5.7, 38.68], [6.49, 2.92, 38.08], [3.6, 2.95, 38.07], [1.06, 4.13, 37.29], [5.03, 6.08, 37.26], [3.05, 6.8, 36.95], [7.04, 6.79, 36.95], [1.07, 1.97, 36.65], [5.04, 3.91, 36.62], [7.59, 5.12, 35.83], [2.5, 5.09, 35.83], [6.46, 2.36, 35.28], [3.64, 2.37, 35.29], [1.06, 6.71, 34.46], [5.04, 4.74, 34.41], [3.05, 4.0, 34.17], [7.03, 4.0, 34.14], [1.05, 3.28, 33.85], [5.03, 1.32, 33.8], [7.58, 5.71, 33.1], [2.51, 5.7, 33.09], [6.49, 2.95, 32.38], [3.55, 2.94, 32.41], [1.11, 3.97, 31.67], [5.07, 6.05, 31.62], [3.02, 6.64, 31.38], [7.09, 6.61, 31.39], [1.06, 1.87, 31.06], [4.97, 3.98, 31.18], [7.47, 4.85, 30.34], [2.79, 4.81, 30.41]], "relaxed_positions_A": [[0.99, 2.11, 6.94], [2.98, 0.49, 7.7], [2.98, 5.05, 7.9], [0.99, 9.66, 8.92], [0.99, 3.84, 9.11], [2.98, 7.55, 9.68], [2.98, 1.47, 10.04], [0.99, 6.19, 10.87], [0.99, 10.81, 11.27], [2.98, 9.01, 11.92], [1.0, 3.41, 12.73], [2.99, 5.19, 13.34], [2.99, 0.63, 13.78], [1.0, 6.98, 14.61], [1.0, 1.94, 15.0], [2.99, 9.17, 15.33], [2.99, 4.12, 15.72], [1.0, 10.47, 16.56], [1.0, 5.91, 16.99], [2.99, 7.69, 17.61], [1.0, 2.14, 18.42], [2.99, 0.36, 19.03], [2.99, 4.92, 19.47], [1.0, 9.67, 20.3], [1.0, 3.62, 20.69], [2.99, 7.49, 21.02], [2.99, 1.43, 21.41], [1.0, 6.18, 22.25], [1.0, 10.74, 22.68], [2.99, 8.96, 23.3], [1.06, 3.48, 24.1], [2.98, 5.39, 24.78], [3.03, 0.65, 25.14], [1.05, 7.0, 26.08], [1.04, 2.09, 26.29], [3.04, 9.45, 26.77], [3.01, 4.12, 27.1], [1.06, 10.51, 28.1], [1.02, 5.83, 28.84], [3.25, 7.75, 28.99], [4.98, 2.11, 6.94], [6.97, 0.49, 7.7], [6.97, 5.05, 7.9], [4.98, 9.66, 8.92], [4.97, 3.84, 9.11], [6.97, 7.55, 9.68], [6.97, 1.47, 10.04], [4.98, 6.19, 10.87], [4.98, 10.81, 11.27], [6.97, 9.01, 11.92], [4.98, 3.41, 12.73], [6.98, 5.19, 13.34], [6.98, 0.63, 13.78], [4.98, 6.98, 14.61], [4.98, 1.94, 15.0], [6.98, 9.17, 15.33], [6.98, 4.12, 15.72], [4.98, 10.47, 16.56], [4.98, 5.91, 16.99], [6.98, 7.69, 17.61], [4.98, 2.14, 18.42], [6.98, 0.36, 19.03], [6.98, 4.92, 19.47], [4.98, 9.67, 20.3], [4.98, 3.62, 20.69], [6.98, 7.49, 21.02], [6.98, 1.43, 21.41], [4.98, 6.18, 22.25], [4.98, 10.74, 22.68], [6.98, 8.96, 23.3], [5.04, 3.55, 24.06], [7.15, 5.42, 24.79], [7.05, 0.65, 25.14], [5.04, 7.03, 25.91], [5.03, 2.16, 26.21], [7.05, 9.45, 26.77], [7.08, 4.13, 27.11], [5.04, 10.66, 28.07], [5.02, 5.99, 28.22], [6.84, 7.73, 28.98], [6.9, 8.81, 49.13], [3.19, 8.81, 49.13], [1.06, 9.45, 48.42], [5.04, 0.66, 48.69], [3.17, 1.43, 48.3], [6.92, 1.43, 48.3], [1.06, 7.33, 48.11], [5.04, 9.65, 48.19], [7.59, 10.74, 47.21], [2.5, 10.74, 47.22], [6.53, 7.82, 46.56], [3.56, 7.82, 46.55], [1.05, 1.07, 45.89], [5.04, 10.29, 45.91], [3.07, 9.59, 45.55], [7.01, 9.59, 45.55], [1.06, 8.86, 45.32], [5.04, 6.89, 45.18], [7.59, 0.11, 44.39], [2.49, 0.12, 44.39], [6.49, 8.45, 43.84], [3.6, 8.49, 43.84], [1.06, 9.66, 43.05], [5.03, 0.51, 43.02], [3.05, 1.23, 42.72], [7.04, 1.23, 42.72], [1.07, 7.5, 42.42], [5.04, 9.44, 42.38], [7.59, 10.66, 41.59], [2.5, 10.63, 41.59], [6.49, 7.85, 40.99], [3.6, 7.89, 41.0], [1.05, 1.12, 40.21], [5.06, 10.28, 40.17], [3.05, 9.56, 39.87], [7.04, 9.56, 39.87], [1.04, 8.84, 39.57], [5.05, 6.89, 39.53], [7.59, 0.16, 38.75], [2.5, 0.13, 38.74], [6.49, 8.45, 38.15], [3.6, 8.49, 38.14], [1.06, 9.66, 37.36], [5.03, 0.51, 37.32], [3.05, 1.23, 37.02], [7.04, 1.23, 37.02], [1.07, 7.5, 36.72], [5.04, 9.44, 36.68], [7.59, 10.66, 35.89], [2.5, 10.63, 35.9], [6.56, 7.89, 35.29], [3.54, 7.88, 35.29], [1.06, 1.11, 34.58], [5.05, 10.19, 34.41], [3.04, 9.55, 34.09], [7.04, 9.55, 34.09], [1.06, 8.92, 33.66], [5.05, 6.93, 33.85], [7.35, 0.34, 33.27], [2.74, 0.34, 33.29], [6.47, 8.36, 32.42], [3.64, 8.34, 32.44], [1.03, 9.35, 31.27], [5.03, 0.82, 31.48], [2.92, 1.08, 31.46], [7.16, 1.09, 31.45], [1.06, 7.13, 31.02], [5.04, 9.65, 30.9], [7.21, 10.42, 30.65], [2.85, 10.39, 30.68], [6.9, 3.26, 49.13], [3.19, 3.26, 49.13], [1.06, 3.9, 48.42], [5.04, 6.21, 48.69], [3.17, 6.98, 48.3], [6.92, 6.98, 48.3], [1.06, 1.77, 48.11], [5.04, 4.1, 48.19], [7.59, 5.19, 47.21], [2.5, 5.19, 47.22], [6.53, 2.27, 46.56], [3.56, 2.27, 46.55], [1.05, 6.62, 45.89], [5.04, 4.73, 45.91], [3.07, 4.04, 45.55], [7.01, 4.03, 45.55], [1.06, 3.31, 45.32], [5.04, 1.34, 45.18], [7.59, 5.66, 44.39], [2.49, 5.67, 44.39], [6.49, 2.9, 43.84], [3.6, 2.94, 43.84], [1.06, 4.11, 43.05], [5.03, 6.06, 43.02], [3.05, 6.78, 42.72], [7.04, 6.78, 42.72], [1.07, 1.95, 42.42], [5.04, 3.89, 42.38], [7.59, 5.11, 41.59], [2.5, 5.08, 41.59], [6.49, 2.3, 40.99], [3.6, 2.34, 41.0], [1.05, 6.67, 40.21], [5.06, 4.73, 40.17], [3.05, 4.01, 39.87], [7.04, 4.01, 39.87], [1.04, 3.29, 39.57], [5.05, 1.34, 39.53], [7.59, 5.71, 38.75], [2.5, 5.68, 38.74], [6.49, 2.9, 38.15], [3.6, 2.94, 38.14], [1.06, 4.11, 37.36], [5.03, 6.06, 37.32], [3.05, 6.78, 37.02], [7.04, 6.78, 37.02], [1.07, 1.95, 36.72], [5.04, 3.89, 36.68], [7.59, 5.11, 35.89], [2.5, 5.08, 35.9], [6.48, 2.35, 35.34], [3.61, 2.34, 35.34], [1.06, 6.72, 34.53], [5.04, 4.7, 34.43], [3.05, 3.99, 34.22], [7.03, 3.99, 34.21], [1.05, 3.3, 33.94], [5.04, 1.29, 33.84], [7.56, 5.69, 33.13], [2.53, 5.69, 33.13], [6.55, 2.96, 32.42], [3.52, 2.96, 32.42], [1.07, 3.97, 31.74], [5.05, 6.02, 31.61], [3.03, 6.62, 31.43], [7.06, 6.62, 31.43], [1.06, 1.85, 31.13], [5.02, 3.93, 31.16], [7.44, 4.85, 30.36], [2.7, 4.84, 30.38]], "largest_force_eV_per_A": 0.046}, "notes_on_the_results": {"warnings": ["The comparison with measurements had no search of the whole zone, and took every spin–orbit shift from r²SCAN, so it doesn't test how the edges of Bi₂S₃ are found here."]}, "run_times": ["structure search with the learned potential PET-MAD and D3 (220 atoms): 494 s on 16 vCPUs (AMD EPYC).", "r²SCAN+rVV10 potentials and edges of a bulk crystal in our DFT code (20 atoms): 10 s on 16 vCPUs (Intel Xeon).", "HSE06 band edges of a bulk crystal in our DFT code (20 atoms): 10 s on 60 vCPUs (AMD EPYC).", "r²SCAN+rVV10 potentials and edges of a bulk crystal in our DFT code (20 atoms): 10 s on 16 vCPUs (AMD EPYC).", "HSE06 band edges of a bulk crystal in our DFT code (20 atoms): 62 s on 60 vCPUs (AMD EPYC).", "r²SCAN+rVV10 relaxation of a slab in our DFT code, 4 runs (140 to 220 atoms): 498 to 4,031 s each on 16 vCPUs (AMD EPYC).", "r²SCAN+rVV10 single point of a slab in our DFT code, 2 runs (140 to 220 atoms): 326 to 1,935 s each on 16 vCPUs (AMD EPYC).", "r²SCAN+rVV10 relaxation of a slab in our DFT code (80 atoms): 139 s on 16 vCPUs (Intel Xeon).", "r²SCAN+rVV10 single point of a slab in our DFT code (80 atoms): 44 s on 16 vCPUs (AMD EPYC).", "HSE06 band edges of Bi₂S₃, at listed points and over the zone, in our DFT code (20 atoms): 26 s on 16 vCPUs (AMD EPYC).", "HSE06 band edges of Bi₂S₃ over the zone, without and with spin–orbit coupling, each started from r²SCAN, in our DFT code (20 atoms): 191 s on 16 vCPUs (Intel Xeon).", "HSE06 band edges of GdScO₃, at listed points and over the zone, in our DFT code (20 atoms): 14 s on 16 vCPUs (AMD EPYC)."]}